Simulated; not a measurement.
{"property": "segregation of a dopant, solute or vacancy to a planar fault", "host": "Ru", "host_structure": "hcp", "fault": "top of the slip by 1/3[-1 2 -1 0] on (1 0 -1 0)", "guest": "Li on a site of Ru", "series": ["Guests on sites of Ru at the top of the slip by 1/3[-1 2 -1 0] on (1 0 -1 0) in hcp Ru"], "definition": "A segregation energy is that of the cell with the guest at a site, less that with it at the reference, 10.2 Å from the fault's middle. A negative one means that the fault binds the guest. The crystal has slipped by 0.40 of the vector, where its energy is highest, so a negative one lowers the barrier to slip.", "method": "r²SCAN, with plane waves and PAW, in a fixed periodic cell of 144 sites, in which the faults lie 21 Å apart and the guest 10.1 Å from its images. The learned potential PET-MAD, which knows no charge, relaxed 15 starts, with the guest or its neighbours pushed off each site. r²SCAN relaxed every atom, from each ideal site, keeping each start's symmetry, with each atomic plane's centre held sideways. The plane waves faded out smoothly about a cutoff of 450 eV, with Gaussian smearing of 0.2 eV, and energies are taken to zero width. It was relaxed on 4×4×1 k-points, and its energy is on 6×6×2. The DFT code's search for lower electronic states ran on each final structure, on the coarser mesh, and included magnetic ones. PBEsol and RPBE repeated the main sites as single points on r²SCAN's structures, at 360 and 360 eV. The structures were scaled by 0.996 for PBEsol and 1.011 for RPBE, which brings the pure host to that functional's own volume. There is no spin–orbit coupling, and no vibration or temperature. Neighbours are listed out to 3.22 Å, or to 1.22 times the nearest one's distance if that is more.", "known_errors": "These segregation energies haven't been checked against measurements. Wider or longer cells, or denser k-meshes, moved the energies of ten substitutional solutes in nonmagnetic elemental metals by 0.005 eV (5%) on average, and at most by 0.02. Larger cells weren't tried in compounds. A search with three times the starts and no symmetry changed one of 13 cases drawn at random, none of them an interstitial, by over 0.01 eV. That was Ni in TiN, by 0.06, which can leave its site in several directions. A metal's expansion is an estimate, corrected by the finer mesh's stress and a guessed stiffness, and can differ by 0.05 Å from its relaxed structure's.", "segregation_energy_on_the_site_nearest_the_fault's_middle_eV": {"r2SCAN": -0.441, "PBEsol": -0.428, "RPBE": -0.408}, "agreement": "The methods agree on the sign. They span 0.033, or 8% of their mean size.", "lowest_site_near_the_fault": {"height_ang": -1.73, "segregation_energy_eV": {"r2SCAN": -0.51, "PBEsol": -0.517, "RPBE": -0.474}}, "sites": [{"height_ang": -0.83, "segregation_energy_eV": {"r2SCAN": -0.441, "PBEsol": -0.428, "RPBE": -0.408}, "r2SCAN": {"without_the_guest": {"neighbours_ang": "1 Ru at 2.570, 4 Ru at 2.678, 2 Ru at 2.704, 2 Ru at 2.724, 2 Ru at 2.911, 2 Ru at 3.152", "bader_charge_e": 0.0}, "neighbours_ang": "1 Ru at 2.528, 2 Ru at 2.683, 2 Ru at 2.700, 1 Ru at 2.707, 1 Ru at 2.729, 1 Ru at 2.741, 1 Ru at 2.757, 2 Ru at 2.916, 2 Ru at 3.157", "move_off_the_site_ang": 0.02, "bader_charge_e": 0.84, "segregation_on_the_coarser_mesh_eV": -0.438}}, {"height_ang": -1.73, "segregation_energy_eV": {"r2SCAN": -0.51, "PBEsol": -0.517, "RPBE": -0.474}, "r2SCAN": {"without_the_guest": {"neighbours_ang": "1 Ru at 2.570, 2 Ru at 2.589, 2 Ru at 2.639, 4 Ru at 2.678, 2 Ru at 2.704", "bader_charge_e": 0.0}, "neighbours_ang": "1 Ru at 2.535, 2 Ru at 2.611, 1 Ru at 2.675, 1 Ru at 2.687, 4 Ru at 2.696, 2 Ru at 2.740", "move_off_the_site_ang": 0.04, "bader_charge_e": 0.83, "segregation_on_the_coarser_mesh_eV": -0.519}}, {"height_ang": -3.2, "segregation_energy_eV": {"r2SCAN": -0.167}, "r2SCAN": {"without_the_guest": {"neighbours_ang": "2 Ru at 2.589, 4 Ru at 2.647, 2 Ru at 2.704, 4 Ru at 2.725", "bader_charge_e": 0.01}, "neighbours_ang": "2 Ru at 2.620, 4 Ru at 2.644, 1 Ru at 2.685, 1 Ru at 2.692, 1 Ru at 2.715, 1 Ru at 2.728, 1 Ru at 2.733, 1 Ru at 2.740", "move_off_the_site_ang": 0.06, "bader_charge_e": 0.83, "segregation_on_the_coarser_mesh_eV": -0.185}}, {"height_ang": -8.68, "segregation_energy_eV": {"r2SCAN": 0.012}, "r2SCAN": {"without_the_guest": {"neighbours_ang": "6 Ru at 2.642, 2 Ru at 2.696, 4 Ru at 2.704", "bader_charge_e": 0.0}, "neighbours_ang": "6 Ru at 2.653, 3 Ru at 2.705, 1 Ru at 2.709, 2 Ru at 2.716", "move_off_the_site_ang": 0.0, "bader_charge_e": 0.83, "segregation_on_the_coarser_mesh_eV": 0.025}}, {"height_ang": 10.25, "role": "the reference", "stands_at_eV": 0.0, "r2SCAN": {"without_the_guest": {"neighbours_ang": "6 Ru at 2.642, 6 Ru at 2.705", "bader_charge_e": 0.0}, "neighbours_ang": "6 Ru at 2.652, 2 Ru at 2.711, 4 Ru at 2.717", "move_off_the_site_ang": 0.0, "bader_charge_e": 0.83}}], "relaxation_volume_at_the_reference_from_the_cell's_pressure_r2SCAN_ang3": -1.2, "clean_fault_r2SCAN": {"energy_mJ_per_m2": 1213, "expansion_along_the_normal_ang": 0.19, "volume_for_each_site_ang3": 13.62}, "perfect_crystal_r2SCAN": {"space_group": "P6_3/mmc (194)", "unstrained_cell_to_which_the_indices_refer": {"a_ang": 2.704, "b_ang": 2.704, "c_ang": 4.263, "alpha": 90.0, "beta": 90.0, "gamma": 120.0}, "bulk_modulus_at_fixed_shape_and_sites_GPa": 338}, "structures_r2SCAN": {"about": "The atoms are those nearest the guest, in Å from it, with z along the fault's normal.", "cell_ang": [[5.409, -8.525, 0.0], [5.409, 8.525, 0.0], [0.27, 0.0, 21.272]], "at_a_height_of_-0.83_ang": ["Li 0.000 0.000 0.000", "Ru 0.271 0.000 2.514", "Ru 1.316 2.153 -0.910", "Ru 1.316 -2.153 -0.910", "Ru -1.336 2.161 -0.913", "Ru -1.336 -2.161 -0.913", "Ru 2.707 0.000 -0.001", "Ru -2.729 0.000 -0.010", "Ru -1.354 0.000 -2.383", "Ru 1.346 0.000 -2.407", "Ru -1.099 2.159 1.622", "Ru -1.099 -2.159 1.622", "Ru 1.629 2.145 1.646", "Ru 1.629 -2.145 1.646", "Ru -2.426 0.000 2.530", "Ru -0.008 2.119 -3.179", "Ru -0.008 -2.119 -3.179", "Ru 2.967 0.000 2.536", "Ru -0.006 4.272 -0.011", "Ru -0.006 -4.272 -0.011", "Ru 0.265 2.141 3.996", "Ru 0.265 -2.141 3.996", "Ru -3.791 -2.112 1.647", "Ru -3.791 2.112 1.647", "Ru -4.059 -2.138 -0.907", "Ru -4.059 2.138 -0.907", "Ru 2.699 2.130 -3.173", "Ru 2.699 -2.130 -3.173", "Ru -2.711 -2.130 -3.174", "Ru -2.711 2.130 -3.174"], "at_the_reference": ["Li 0.000 0.000 0.000", "Ru -1.343 -2.149 0.778", "Ru -1.343 2.149 0.778", "Ru 1.342 -2.150 0.778", "Ru 1.342 2.150 0.778", "Ru 0.000 -2.156 -1.549", "Ru 0.000 2.156 -1.549", "Ru -1.359 0.000 -2.345", "Ru 1.358 0.000 -2.346", "Ru 1.356 0.000 2.353", "Ru 2.717 0.000 0.005", "Ru -1.358 0.000 2.354", "Ru -2.718 0.000 0.005", "Ru 0.000 -2.120 3.117", "Ru 0.000 2.120 3.117", "Ru 2.698 -2.130 -1.553", "Ru 2.698 2.130 -1.553", "Ru -2.699 -2.130 -1.553", "Ru -2.699 2.130 -1.553", "Ru 0.000 4.251 0.006", "Ru 0.000 -4.251 0.006", "Ru -1.351 -2.134 -3.894", "Ru -1.351 2.134 -3.894", "Ru 1.350 -2.134 -3.894", "Ru 1.350 2.134 -3.894", "Ru 4.059 -2.135 0.783", "Ru 4.059 2.135 0.783", "Ru 2.706 -2.133 3.129", "Ru 2.706 2.133 3.129", "Ru -2.707 -2.133 3.129"]}, "run_times": ["r²SCAN relaxation of the perfect crystal, in the DFT code (2 atoms): 19 s on 8 vCPUs (AMD EPYC).", "r²SCAN single points of the perfect crystal, in the DFT code (18 atoms): 277 s on 8 vCPUs (AMD EPYC).", "r²SCAN relaxations and single points along a slip, in the DFT code (18 atoms): 1,127 s on 16 vCPUs (AMD EPYC).", "a search of a guest's sites and forms on the learned potential PET-MAD (144 atoms): 47 s on 16 vCPUs (Intel Xeon).", "r²SCAN runs of the wide cell without a guest, in the DFT code, 2 runs (144 atoms): 202 to 1,258 s each on 16 vCPUs (AMD EPYC, Intel Xeon).", "r²SCAN relaxation and single point of a guest at one site, in the DFT code, 5 runs (144 atoms): 4,068 to 6,389 s each on 16 vCPUs (Intel Xeon).", "PBEsol search for the perfect crystal's volume, in the DFT code (2 atoms): 7 s on 8 vCPUs (AMD EPYC).", "PBEsol single points on r²SCAN's structures, in the DFT code, 3 runs (144 atoms): 637 to 1,103 s each on 16 vCPUs (Intel Xeon).", "RPBE search for the perfect crystal's volume, in the DFT code (2 atoms): 9 s on 8 vCPUs (AMD EPYC).", "RPBE single points on r²SCAN's structures, in the DFT code, 3 runs (144 atoms): 715 to 1,773 s each on 16 vCPUs (AMD EPYC, Intel Xeon)."]}